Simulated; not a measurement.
{"formula": "BiGe5Te4", "space_group": "I4/mmm", "property": "orbital make-up of the electronic states", "method": {"name": "r²SCAN+rVV10, with Löwdin's projections of the states", "program": "our DFT code", "known_error": "In our tests on 61 crystals, our DFT code and VASP agreed within 0.05 eV on a centre and 1 point on a share nine times in ten, but another choice of orbitals often changes a share by 10 to 60% of itself, and typically moves a centre by 0.1 eV, or by 0.3 for an early metal's d and 0.7 for a metal's p."}, "notes": ["Our DFT code projects the states on free atoms' orbitals, made orthogonal by Löwdin's method, and our own script averages over energy, so counts and shares are approximate.", "A shell's centre is the mean energy of the middle 80% of its filled states, over all its element's atoms, and its marks are the means around their 10% and 90% points. Its count includes its share of the bonds, so a formally empty shell has one too.", "Energies are from the Fermi level, and states are counted down to −17 eV. A shell may have gaps between its marks, so its centre is a mean and needn't be a level. Weight in a distant band can pull a mark far out, and the centre too.", "Densities of states are of both spins, and are converged to about 5%, except beside narrow peaks and in dips. Those at the Fermi level are averaged over about 0.1 eV, so beside a steep edge they take in its tail.", "The rest of the states lies in shells that aren't named, such as most elements' outer s, or in no orbital, as between the atoms.", "These states are calculated without spin–orbit coupling, which would split Bi 6p and Te 5p."], "values": {"filled_shells": {"Ge 4s": {"electrons_per_atom": 1.8, "centre_eV": -7.65, "lower_mark_eV": -11.3, "upper_mark_eV": -1.7}, "Ge 4p": {"electrons_per_atom": 2.3, "centre_eV": null, "lower_mark_eV": null, "upper_mark_eV": -1.1}, "Bi 6s": {"electrons_per_atom": 1.7, "centre_eV": -10.78, "lower_mark_eV": -12.5, "upper_mark_eV": -5.7}, "Bi 6p": {"electrons_per_atom": 3.0, "centre_eV": -3.01, "lower_mark_eV": -8.4, "upper_mark_eV": -0.5}, "Te 5s": {"electrons_per_atom": 1.8, "centre_eV": -11.51, "lower_mark_eV": -13.0, "upper_mark_eV": -6.5}, "Te 5p": {"electrons_per_atom": 4.1, "centre_eV": -3.21, "lower_mark_eV": -7.4, "upper_mark_eV": -0.9}}, "states_at_the_fermi_level_per_eV_per_atom": 0.23, "mean_states_per_eV_per_atom_in_ranges_from_the_fermi_level": {"−1.5 to 0 eV": 0.46, "−0.3 to 0 eV": 0.31, "0 to 0.3 eV": 0.21, "0 to 1.5 eV": 0.38}, "shares_at_the_fermi_level_percent": {"Te 5p": 32, "Ge 4p": 25, "Bi 6p": 23, "Ge 4s": 15, "Te 5s": 2, "Bi 6s": 1, "the rest": 3}, "states_at_the_fermi_level_per_eV_per_atom_of_its_element": {"Ge 4s": 0.07, "Ge 4p": 0.11, "Bi 6s": 0.03, "Bi 6p": 0.53, "Te 5s": 0.009, "Te 5p": 0.19}}, "structure": {"cell": {"a": 4.176, "c": 29.885}, "sites": [["Ge", "2a", 0, 0, 0], ["Ge", "4e", 0, 0, 0.2007], ["Ge", "4e", 0, 0, 0.3997], ["Bi", "2b", 0, 0, 0.5], ["Te", "4e", 0, 0, 0.1007], ["Te", "4e", 0, 0, 0.2995]], "relaxed_in": "r²SCAN+rVV10", "starting_structure": "a guess, made by putting other elements into a known structure and scaling its cell"}, "ground_state": {"method": "r²SCAN+rVV10", "program": "our DFT code", "energy_above_hull_meV_per_atom": 160, "magnetic_order": "none"}, "notes_on_the_results": {"notes": ["Part of Ge 4p lies far down, among the s bands, which pull its lower mark down to −10.6 eV, and can pull its centre too, which comes out at −3.80 eV, so neither is given as a value.", "Within 1.5 eV of the Fermi level the density of states, per eV and atom and averaged over about 0.1 eV, is highest (0.64) at the lower end of that range. Within 1.5 eV of the Fermi level it is lowest (0.17) at +0.50 eV."]}, "run_times": {"this_property": ["Our DFT code, r²SCAN+rVV10 single point with density of states (10 atoms, 9×9×9 k-mesh, 16×16×16 k-mesh for the density of states): 58 s on 16 vCPUs (AMD EPYC)."]}}